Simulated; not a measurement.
{"formula": "EuBeH4", "space_group": "Pnma", "property": "orbital make-up of the electronic states", "method": {"name": "r²SCAN, with Löwdin's projections of the states", "program": "our DFT code", "known_error": "In our tests on 61 crystals, our DFT code and VASP agreed within 0.05 eV on a centre and 1 point on a share nine times in ten, but another choice of orbitals often changes a share by 10 to 60% of itself, and typically moves a centre by 0.1 eV, or by 0.3 for an early metal's d and 0.7 for a metal's p."}, "notes": ["Our DFT code projects the states on free atoms' orbitals, made orthogonal by Löwdin's method, and our own script averages over energy, so counts and shares are approximate.", "A shell's centre is the mean energy of the middle 80% of its filled states, over all its element's atoms, and its marks are the means around their 10% and 90% points. Its count includes its share of the bonds, so a formally empty shell has one too.", "Energies are from the valence-band top, and states are counted down to −12 eV, or −17 for Eu 5d. A shell may have gaps between its marks, so its centre is a mean and needn't be a level. Weight in a distant band can pull a mark far out, and the centre too.", "The shares of the highest filled and the lowest empty state are means over any states that are degenerate with them. Those within 0.3 eV can differ, since a flatter band nearby can outweigh that state.", "The rest of the states lies in shells that aren't named, such as most elements' outer s, or in no orbital, as between the atoms. Most metals' empty p shells aren't projected on, so their neighbours' counts and shares take in part of that weight.", "The d shell of Eu is wide enough to take in part of the neighbours' states, so its weight in the filled states can be too high.", "These states are calculated without spin–orbit coupling, which would split Eu 4f.", "The remaining notes are on the crystal's structure and ground state.", "r²SCAN can make the volume of a compound of divalent Eu 5% too small.", "r²SCAN puts europium's filled 4f states too high, so the real gap may be much wider than r²SCAN's.", "r²SCAN can choose the wrong magnetic order, or give one to a crystal that really has none."], "values": {"filled_shells": {"Eu 5d": {"electrons_per_atom": 1.3, "centre_eV": -5.27, "lower_mark_eV": -7.5, "upper_mark_eV": -2.7}, "Eu 4f": {"electrons_per_atom": 6.9, "centre_eV": -0.2, "lower_mark_eV": -0.3, "upper_mark_eV": -0.1}, "H 1s": {"electrons_per_atom": 1.1, "centre_eV": -5.3, "lower_mark_eV": -7.8, "upper_mark_eV": -3.8}}, "shares_within_0.3_eV_of_the_valence_band_top_percent": {"Eu 4f": 98, "Eu 5d": 1, "the rest": 1}, "shares_within_0.3_eV_of_the_conduction_band_bottom_percent": {"Eu 5d": 59, "Eu 4f": 19, "H 1s": 5, "the rest": 17}, "shares_of_the_highest_filled_state_percent": {"Eu 4f": 93, "H 1s": 4, "Eu 5d": 1, "the rest": 3}, "shares_of_the_lowest_empty_state_percent": {"Eu 5d": 53, "Eu 4f": 28, "H 1s": 4, "the rest": 15}, "other_spins_edge_below_the_valence_band_top_eV": 3.28, "other_spins_edge_above_the_conduction_band_bottom_eV": 0.28, "top_and_bottom_have_opposite_spins": false}, "structure": {"cell": {"a": 8.014, "b": 4.628, "c": 6.314}, "sites": [["Eu", "4c", 0.1873, 0.25, 0.1559], ["Be", "4c", 0.0545, 0.25, 0.6925], ["H", "4c", 0.1843, 0.25, 0.5364], ["H", "4c", 0.3821, 0.25, 0.8646], ["H", "8d", 0.0827, 0.0042, 0.8268]], "relaxed_in": "r²SCAN", "starting_structure": "a guess, made by putting other elements into another crystal's structure, and relaxing or resizing it with learned potentials"}, "ground_state": {"method": "r²SCAN", "program": "our DFT code", "energy_above_hull_meV_per_atom": 0, "magnetic_order": "ferromagnetic"}, "run_times": {"this_property": ["Our DFT code, r²SCAN single point with density of states (24 atoms, 140 k-points, 756-point k-mesh for the density of states, spin-polarised): 82 s on 16 vCPUs (Intel Xeon)."]}}